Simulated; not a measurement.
{"title": "Electromigration barriers: the Rh vacancy in Rh2Si", "crystal": {"formula": "Rh2Si", "structure": "space group Pnma", "space group": "Pnma (62)", "r²SCAN conventional cell's edges in Å, and its angles": [5.46, 3.923, 7.362, 90.0, 90.0, 90.0]}, "method": "Plane-wave PAW DFT in our DFT code, in a periodic cell of 96 sites, at the perfect crystal's lattice at 0 K, with no spin–orbit coupling or zero-point energy. The learned potential PET-MAD proposed the starting structures, and gives none of the values. Structures and vibrations are r²SCAN's, without spin, with 0.25 eV of Gaussian smearing and k-points about 0.23 Å⁻¹ apart. Energies are single points on an interpolated mesh that is three times as fine, extrapolated from 0.15 eV of smearing to none, each with a search for lower electronic and magnetic states at 0.40 Å⁻¹. PBEsol and RPBE take those structures, scaled to their own volumes of the crystal. The smooth cutoff's middle is 450 eV in r²SCAN and 360 eV in the others. Each energy is corrected to zero pressure, by r²SCAN's stress and bulk modulus. The vibrations of form 2 and the saddle of hop 2 were run separately, in 21 minutes on an H100, and aren't among its listed runs.", "lab_check": "This method missed its lab check. The main method differed from the measured values of 12 energies of vacancies' formation and migration by 12% on average; 5 elements' activation energies of self-diffusion by 3% on average; 5 elements' diffusion coefficients at high temperatures by a factor of 6.9 on average (all too low); 7 tracers' activation energies in compounds by 27% on average (5 too high); and 4 tracers' diffusion coefficients in compounds by a factor of 110 on average (all too low). Those are in Al, Co, Cu, Mo, MoSi2, Ni2Si, Ni3Al, NiAl, TiAl and W, and we found no firm value for Ru, Rh or Ir. Only the compounds' tracers were outside our limits. Compounds were taken as exactly stoichiometric, though a slight excess of one element can move their energies by more than these misses.", "our_tests": "In r²SCAN, in five or six crystals of high symmetry, cells of over twice the size moved 24 single defects' formation energies by 2% on average (0.13 eV at most), and 10 vacancies' barriers by 2% (0.08 eV). One of those cells' 9 searches for an interstitial missed its lowest form, by 0.2 eV. Denser k-points moved such energies by under 1% on average, and prefactors by up to threefold. A second search, on another potential, repeated 20 of 20 defects' barriers, and VASP's single points differed on 13 by under 1% on average (0.04 eV at most). A search can still miss a lower form or route. ", "about": "As this defect travels it carries 1 Rh atom the other way. A migration barrier is the highest saddle of the lowest route found on which the defect advances without end, over the lowest form that has the same atoms, which needn't lie on that route. How much it carries depends on its number too, so the activation energy adds its formation energy, with atoms taken from or given to the bulk. That is an effective energy at 300 °C, with the chemical potentials that the bulk's single defects set at the exact composition. Rates are from classical harmonic transition-state theory, with the forms in equilibrium with each other, and are poor for barriers under about 0.15 eV. All methods use r²SCAN's vibrations of all the free atoms, in which any mode under 1.0 THz counts as that, but for a saddle's unstable one. Diffusion is that of a walk on the listed hops. A hop with no prefactor of its own takes that of r²SCAN's limiting one, and a form with no vibrations of its own takes the entropy of r²SCAN's lowest. The walk's count of parallel paths can be threefold off. The temperatures stand for a working chip, an accelerated test and the hottest step in making its wiring, at zero pressure. The current's force isn't calculated here. Lengths are in Å, volumes in Å³, charges in e and moments in μB. Bader charges are rough, and are left out where the program found their basins unstable.", "search": {"about": "The potential tried hops of near atoms of either element into an empty site, and of two in a chain where one alone fell back. The defect had to stay within about 5 Å across, with at most three further misplaced atoms or empty sites. It sought no saddle over 7 eV. r²SCAN screened the likely hops by single points, and refined the lowest routes by climbing-image elastic bands.", "on the potential": {"forms": 42, "elastic bands": 30}, "in r²SCAN": {"single points": 7, "relaxations": 2, "elastic bands": 3}}, "effective formation energy of its lowest form, eV": {"r²SCAN": 1.41, "PBEsol": 1.53, "RPBE": 1.33, "spread": "0.20 eV, or 14% of their mean size"}, "supercell": [[-10.9202, 0.0, 0.0], [-5.4601, -7.8453, -7.3621], [5.4601, -7.8453, 7.3621]], "perfect crystal, in r²SCAN": {"Si": {"mean Bader charge": 1.01, "mean Bader volume": 9.3}, "Rh": {"mean Bader charge": -0.51, "mean Bader volume": 15.1}}, "forms, with energies over each method's lowest": [{"form": 1, "energy, eV": {"r²SCAN": 0.0, "PBEsol": 0.04, "RPBE": 0.0}, "in r²SCAN": {"parts": [{"part": "Rh vacancy", "site's multiplicity and symmetry": "4, .m.", "neighbours": {"Si": "3 at 2.48, 2 at 2.82", "Rh": "2 at 2.69, 1 at 2.75, 2 at 2.77, 1 at 2.83, 1 at 2.85, 1 at 2.86"}, "neighbours in the perfect cell": {"Si": "3 at 2.48, 2 at 2.80", "Rh": "2 at 2.77, 3 at 2.80, 3 at 2.84"}, "neighbours' mean Bader charges": {"Si": 1.02, "Rh": -0.6}}], "structure": {"elements, in order": "Si32Rh63", "positions": [[-1.2695, -10.7857, 2.8892], [-4.2546, -8.826, 4.482], [-3.9234, -10.7776, 0.7622], [-6.9691, -0.9807, -0.7907], [-1.2689, -6.8666, 2.8894], [-4.2423, -4.9143, 4.4534], [-3.9243, -6.8746, 0.7628], [-6.9669, -12.73, -0.7679], [-6.6743, -10.7894, -4.4477], [-9.6928, -8.8261, -2.8951], [-3.9532, -2.9401, 0.784], [-6.9401, -8.8262, -0.7455], [-6.6744, -6.8625, -4.4478], [-9.703, -4.8927, -2.9088], [-3.9529, -14.7121, 0.7838], [-6.967, -4.9219, -0.7679], [-6.6777, -10.7839, 2.8912], [1.2246, -8.8261, 4.4606], [-9.4116, -10.7844, 0.7853], [-1.5125, -0.9807, -0.7956], [-6.6781, -6.8681, 2.891], [1.2184, -4.9022, 4.4596], [-9.4113, -6.8678, 0.7851], [-1.5044, -12.7535, -0.7793], [-12.143, -10.7874, -4.4661], [-4.2393, -8.8259, -2.8868], [-9.4137, -2.9451, 0.7773], [-1.5043, -8.826, -0.7877], [-12.1428, -6.8648, -4.4661], [-4.241, -4.9045, -2.9021], [-9.414, -14.7067, 0.7775], [-1.5044, -4.8987, -0.7792], [-5.6117, -2.9375, -2.25], [-2.5748, -8.8261, 1.4189], [-8.3407, -2.9319, -1.454], [-3.6582, -10.7424, 3.1449], [-1.8826, -8.8263, 4.1813], [-0.8601, -10.7954, 0.5141], [-10.0646, -0.9805, -0.4978], [-5.3179, -4.8913, 2.2413], [-0.1516, -6.8694, 5.1122], [-2.5952, -4.9179, 1.4525], [-2.8806, -6.8748, 5.908], [-3.6568, -6.9096, 3.1449], [-1.8711, -4.9023, 4.21], [-0.8599, -6.8567, 0.5143], [-10.0479, -12.7537, -0.5228], [-10.7769, -8.8261, -5.126], [-5.5933, -10.7856, -2.2233], [-8.0496, -8.826, -5.9191], [-8.3159, -10.772, -1.4192], [-9.0461, -10.7821, -4.1942], [-7.3127, -8.826, -3.1474], [-0.8759, -2.9438, 0.5245], [-10.0606, -8.8261, -0.5152], [-5.3177, -12.7612, 2.241], [-5.5934, -6.8664, -2.2234], [-2.5951, -12.734, 1.4527], [-8.3161, -6.8801, -1.4193], [-9.0462, -6.8702, -4.1942], [-7.3317, -4.9043, -3.1521], [-0.8761, -14.7081, 0.5244], [-10.0479, -4.8983, -0.5227], [0.135, -8.8263, 2.2486], [-11.0729, -2.9179, -2.2568], [-8.0321, -8.8263, 1.454], [-2.8634, -2.9324, -1.4513], [1.8628, -10.7859, 3.1685], [-7.3158, -8.826, 4.1294], [-6.2855, -10.7917, 0.5522], [-4.5929, -0.9808, -0.5214], [0.1341, -4.9093, 2.2451], [-5.6127, -6.8888, 5.1047], [-8.0493, -4.9105, 1.4467], [2.5969, -6.8746, 5.9107], [1.8624, -6.8663, 3.1683], [-7.3257, -4.9071, 4.1972], [-6.2861, -6.8605, 0.552], [-4.5869, -12.7553, -0.5183], [-5.3263, -8.8259, -5.1147], [-11.0552, -10.7926, -2.2453], [-13.5088, -8.8259, -5.9207], [-2.8608, -10.7884, -1.4483], [-3.5978, -10.7861, -4.1998], [-12.7819, -8.826, -3.1682], [-6.3343, -2.9452, 0.5071], [-4.5711, -8.826, -0.5073], [0.1341, -12.7425, 2.2455], [-11.0552, -6.8596, -2.2451], [-8.0492, -12.7415, 1.4466], [-2.8608, -6.8635, -1.4479], [-3.5975, -6.8657, -4.1996], [-12.785, -4.8996, -3.1649], [-6.3341, -14.7068, 0.5069], [-4.5872, -4.8969, -0.518]]}}}, {"form": 2, "energy, eV": {"r²SCAN": 0.03, "PBEsol": 0.0, "RPBE": 0.01}, "in r²SCAN": {"parts": [{"part": "Rh vacancy", "site's multiplicity and symmetry": "4, .m."}], "its vibrations' entropy over form 1's, with thermal expansion, in k": 0.6, "its share of these defects at 300 °C": 0.5}}], "hops, with energies likewise": [{"hop": 1, "from form": 1, "to form": 2, "moves": ["Rh goes 2.59 Å, from Rh's site to Rh's site"], "saddle, eV": {"r²SCAN": 0.93, "PBEsol": 1.02, "RPBE": 0.84}, "r²SCAN Vineyard prefactor from form 1, THz": 12.0}, {"hop": 2, "from form": 1, "to form": 2, "moves": ["Rh goes 2.62 Å, from Rh's site to Rh's site"], "saddle, eV": {"r²SCAN": 1.38, "PBEsol": 1.59, "RPBE": 1.24}, "r²SCAN Vineyard prefactor from form 1, THz": 16.0}, {"hop": 3, "from form": 2, "to form": 1, "moves": ["Rh goes 2.65 Å, from Rh's site to Rh's site"], "saddle, eV": {"r²SCAN": 1.55, "PBEsol": 1.7, "RPBE": 1.4}, "r²SCAN Vineyard prefactor from form 1, THz": 18.0}], "directions": {"along a": {"the hops in one period of r²SCAN's route, each in some orientation and sense": [3, 1, 3, 1], "limiting hop": {"r²SCAN": 3, "PBEsol": 3, "RPBE": 3}, "migration barrier, eV": {"r²SCAN": 1.55, "PBEsol": 1.7, "RPBE": 1.4, "spread": "0.30 eV, or 19% of their mean size"}, "activation energy, with its formation, eV": {"r²SCAN": 2.96, "PBEsol": 3.23, "RPBE": 2.73, "spread": "0.50 eV, or 17% of their mean size"}, "r²SCAN migration volume": 2.5, "rates": {"r²SCAN unstable mode, i THz": 3.4, "r²SCAN Vineyard prefactor from form 1, in the fixed cell, THz": 18.0, "prefactor with thermal expansion, as used, THz": 64.0, "prefactor in a method with another limiting hop or lowest form, from r²SCAN's vibrations of those, with thermal expansion, as used, THz": {"PBEsol": 36.0}, "log10 of the passages over one such saddle each way, per second, over the number of defects in the lowest form": {"100 °C": {"r²SCAN": -7.1, "PBEsol": -9.4, "RPBE": -5.1, "spread": 4.3}, "300 °C": {"r²SCAN": 0.2, "PBEsol": -1.4, "RPBE": 1.5, "spread": 2.9}, "400 °C": {"r²SCAN": 2.2, "PBEsol": 0.8, "RPBE": 3.3, "spread": 2.5}}}, "log10 of the defect's own diffusion coefficient at 300 °C, in cm²/s": {"r²SCAN": -15.0, "PBEsol": -16.3, "RPBE": -13.7}, "limiting saddle, in r²SCAN": {"moving atoms": [{"element": "Rh", "off the straight line": 0.15, "neighbours": {"Si": "1 at 2.23, 1 at 2.30, 1 at 2.55", "Rh": "1 at 2.65, 1 at 2.71, 1 at 2.87, 1 at 2.92"}, "Bader charge": -0.7, "Bader volume": 18.5}], "structure": {"elements, in order": "Si32Rh63", "positions": [[-0.9379, -10.8405, 2.998], [-4.0725, -8.9057, 4.4292], [-4.0135, -10.8646, 0.6307], [-6.9825, -0.9656, -0.6715], [-1.1306, -6.837, 2.9338], [-4.2292, -4.9717, 4.4327], [-3.9482, -6.8765, 0.8015], [-6.9965, -12.737, -0.7766], [-6.7073, -10.7752, -4.4908], [-9.7234, -8.8182, -2.9079], [-3.9635, -2.9466, 0.7814], [-6.9574, -8.8195, -0.7965], [-6.7132, -6.8729, -4.4722], [-9.6452, -4.8407, -2.9057], [-3.9202, -14.6878, 0.7827], [-6.9793, -4.9143, -0.7792], [-6.7951, -10.7715, 2.865], [1.1355, -8.8105, 4.4684], [-9.4614, -10.7954, 0.7626], [-1.5068, -0.9833, -0.8028], [-6.7338, -6.8837, 2.8936], [1.23, -4.8701, 4.4388], [-9.4518, -6.8466, 0.7543], [-1.5125, -12.7437, -0.7797], [-12.1156, -10.7997, -4.4364], [-4.2244, -8.8229, -2.8754], [-9.3889, -2.9296, 0.7385], [-1.529, -8.8274, -0.7899], [-12.0996, -6.8162, -4.4414], [-4.2406, -4.9407, -2.885], [-9.4294, -14.7174, 0.7713], [-1.5184, -4.9, -0.78], [-5.4232, -8.8209, 2.3309], [-5.5875, -2.9895, -2.1355], [-2.9758, -9.9728, 2.3862], [-8.3433, -2.9208, -1.5008], [-1.6572, -8.7755, 4.3455], [-0.9398, -10.75, 0.5243], [-10.0506, -0.9777, -0.5489], [-5.3063, -4.9641, 2.2489], [-0.0965, -6.7766, 5.1634], [-2.5851, -4.8787, 1.4402], [-2.8542, -6.859, 5.9219], [-3.4815, -6.9572, 3.1069], [-1.8699, -4.8915, 4.1906], [-0.923, -6.8828, 0.5286], [-10.0589, -12.7628, -0.5457], [-10.7858, -8.8184, -5.1256], [-5.597, -10.7593, -2.2565], [-8.058, -8.8342, -5.9193], [-8.3512, -10.7738, -1.4474], [-9.0882, -10.8016, -4.194], [-7.3552, -8.8242, -3.1705], [-0.8522, -2.9228, 0.4906], [-10.0814, -8.8168, -0.516], [-5.2716, -12.6099, 2.2999], [-5.5896, -6.8984, -2.2466], [-2.5871, -12.7096, 1.4563], [-8.3455, -6.8524, -1.4485], [-9.0823, -6.8281, -4.1988], [-7.3087, -4.8886, -3.1783], [-0.8883, -14.7191, 0.4996], [-10.0651, -4.8715, -0.5469], [0.1029, -8.7998, 2.2276], [-10.9839, -2.9075, -2.4091], [-8.0965, -8.8371, 1.4324], [-2.8785, -2.9564, -1.4182], [1.7587, -10.8014, 3.1836], [-7.4383, -8.836, 4.2148], [-6.3627, -10.7753, 0.4942], [-4.6001, -0.9646, -0.5038], [0.1342, -4.8819, 2.2134], [-5.5743, -6.9255, 5.05], [-8.0631, -4.9219, 1.431], [2.5953, -6.8488, 5.9203], [1.8186, -6.8547, 3.1505], [-7.3182, -4.9138, 4.1906], [-6.3468, -6.8869, 0.5113], [-4.6054, -12.762, -0.5248], [-5.3234, -8.8149, -5.1186], [-11.065, -10.7938, -2.2191], [-13.5238, -8.8126, -5.9083], [-2.8755, -10.7746, -1.4897], [-3.5843, -10.7777, -4.2277], [-12.7692, -8.8184, -3.1776], [-6.338, -2.959, 0.5413], [-4.5642, -8.8231, -0.421], [0.1439, -12.8114, 2.2117], [-11.0649, -6.8498, -2.2247], [-8.0653, -12.722, 1.448], [-2.8782, -6.8946, -1.423], [-3.5719, -6.8745, -4.2048], [-12.8055, -4.8962, -3.1607], [-6.3101, -14.6745, 0.5542], [-4.5982, -4.9368, -0.4938]]}}}, "along b": {"the hops in one period of r²SCAN's route, each in some orientation and sense": [1, 1], "limiting hop": {"r²SCAN": 1, "PBEsol": 1, "RPBE": 1}, "migration barrier, eV": {"r²SCAN": 0.93, "PBEsol": 1.02, "RPBE": 0.84, "spread": "0.19 eV, or 20% of their mean size"}, "activation energy, with its formation, eV": {"r²SCAN": 2.34, "PBEsol": 2.56, "RPBE": 2.17, "spread": "0.39 eV, or 16% of their mean size"}, "r²SCAN migration volume": 0.5, "rates": {"r²SCAN unstable mode, i THz": 2.2, "r²SCAN Vineyard prefactor from form 1, in the fixed cell, THz": 12.0, "prefactor with thermal expansion, as used, THz": 17.0, "prefactor in a method with another limiting hop or lowest form, from r²SCAN's vibrations of those, with thermal expansion, as used, THz": {"PBEsol": 9.3}, "log10 of the passages over one such saddle each way, per second, over the number of defects in the lowest form": {"100 °C": {"r²SCAN": 0.7, "PBEsol": -0.9, "RPBE": 1.9, "spread": 2.8}, "300 °C": {"r²SCAN": 5.1, "PBEsol": 4.0, "RPBE": 5.8, "spread": 1.8}, "400 °C": {"r²SCAN": 6.3, "PBEsol": 5.3, "RPBE": 6.9, "spread": 1.6}}}, "log10 of the defect's own diffusion coefficient at 300 °C, in cm²/s": {"r²SCAN": -10.4, "PBEsol": -11.2, "RPBE": -9.7}, "limiting saddle, in r²SCAN": {"moving atoms": [{"element": "Rh", "off the straight line": 0.17, "neighbours": {"Si": "1 at 2.32, 1 at 2.34, 1 at 2.36", "Rh": "1 at 2.73, 1 at 2.77, 1 at 2.88, 1 at 2.90"}, "Bader charge": -0.59, "Bader volume": 17.9}], "structure": {"elements, in order": "Si32Rh63", "positions": [[-1.2987, -10.7883, 2.878], [-4.2015, -8.7973, 4.6983], [-3.8348, -10.8113, 0.6859], [-6.9439, -0.9742, -0.8272], [-1.3238, -6.8912, 2.8632], [-4.2566, -4.9364, 4.4446], [-3.9441, -6.8713, 0.7353], [-6.9325, -12.7371, -0.7863], [-6.6871, -10.8093, -4.4383], [-9.7012, -8.8187, -2.9115], [-3.9453, -2.9434, 0.7762], [-6.9593, -8.8278, -0.7548], [-6.671, -6.8647, -4.4164], [-9.6653, -4.7878, -2.9364], [-3.9393, -14.7025, 0.7894], [-6.9811, -4.9082, -0.7606], [-6.7756, -10.8195, 2.8567], [1.2746, -8.8217, 4.466], [-9.4177, -10.7827, 0.7834], [-1.5588, -0.9843, -0.7716], [-6.6446, -6.8569, 2.9055], [1.228, -4.9162, 4.4445], [-9.3868, -6.867, 0.7837], [-1.5262, -12.7479, -0.7584], [-12.1346, -10.7784, -4.473], [-4.2181, -8.8253, -2.871], [-9.4195, -2.9517, 0.7876], [-1.4596, -8.8079, -0.829], [-12.1206, -6.8356, -4.4819], [-4.246, -4.9058, -2.8983], [-9.4362, -14.6945, 0.8], [-1.4929, -4.903, -0.7789], [-5.6303, -2.911, -2.2409], [-2.5336, -8.7847, 1.368], [-8.3813, -2.9185, -1.452], [-4.6284, -9.907, 2.7109], [-1.9254, -8.8772, 4.1278], [-0.8758, -10.7787, 0.5111], [-10.1226, -0.9804, -0.4113], [-5.3215, -4.8859, 2.2278], [-0.1523, -6.8932, 5.0783], [-2.606, -4.9479, 1.4508], [-2.8975, -6.9019, 5.9338], [-3.745, -6.9972, 3.1136], [-1.9056, -4.9477, 4.2003], [-0.8205, -6.8499, 0.5022], [-10.0637, -12.7516, -0.5101], [-10.7662, -8.8136, -5.1304], [-5.591, -10.8117, -2.2543], [-8.056, -8.8266, -5.8957], [-8.3057, -10.7996, -1.4151], [-9.0502, -10.7937, -4.2003], [-7.3339, -8.8344, -3.1392], [-0.8966, -2.9578, 0.5366], [-10.0342, -8.8253, -0.5288], [-5.2782, -12.6979, 2.2643], [-5.582, -6.883, -2.2293], [-2.6083, -12.6778, 1.5098], [-8.3071, -6.863, -1.4332], [-9.0375, -6.8347, -4.1944], [-7.3241, -4.8637, -3.1532], [-0.909, -14.6898, 0.5531], [-10.0341, -4.8997, -0.5148], [0.134, -8.8127, 2.2543], [-11.0584, -2.9605, -2.2186], [-8.0404, -8.8419, 1.4437], [-2.8714, -2.9317, -1.4543], [1.825, -10.784, 3.1773], [-7.2536, -8.8246, 4.1157], [-6.2721, -10.7871, 0.5101], [-4.5765, -0.9726, -0.5177], [0.134, -4.9161, 2.2568], [-5.6137, -6.854, 5.1548], [-8.0427, -4.9009, 1.4517], [2.606, -6.8878, 5.8965], [1.8939, -6.8701, 3.1605], [-7.3132, -4.9033, 4.2], [-6.3037, -6.8625, 0.5501], [-4.5462, -12.7701, -0.5304], [-5.3332, -8.83, -5.0776], [-11.0445, -10.7884, -2.2486], [-13.4969, -8.8162, -5.9331], [-2.8409, -10.7715, -1.4861], [-3.5845, -10.7806, -4.2046], [-12.762, -8.8071, -3.1882], [-6.3264, -2.9315, 0.4982], [-4.5828, -8.8331, -0.5026], [0.1271, -12.7513, 2.2518], [-11.0314, -6.8352, -2.2575], [-8.0405, -12.7279, 1.4374], [-2.8546, -6.8644, -1.4433], [-3.584, -6.8633, -4.2009], [-12.7912, -4.9049, -3.1633], [-6.317, -14.6977, 0.5008], [-4.6036, -4.8925, -0.5264]]}}}, "along c": {"the hops in one period of r²SCAN's route, each in some orientation and sense": [3, 2, 3, 2], "limiting hop": {"r²SCAN": 3, "PBEsol": 3, "RPBE": 3}, "energies and rates": "the same as along a", "log10 of the defect's own diffusion coefficient at 300 °C, in cm²/s": {"r²SCAN": -14.7, "PBEsol": -16.1, "RPBE": -13.5}}}, "for reference, copper's vacancy, calculated alike": {"migration barrier, eV": {"r²SCAN": 0.81, "PBEsol": 0.82, "RPBE": 0.69}, "activation energy, with its formation, eV": {"r²SCAN": 1.96, "PBEsol": 2.07, "RPBE": 1.68}}, "run_times": ["r²SCAN relaxation of the crystal, and its stresses in each functional, in our DFT code (12 atoms): 176 s on 16 vCPUs (AMD EPYC).", "r²SCAN relaxation in our DFT code (96 atoms): 24 s on 16 vCPUs (AMD EPYC).", "r²SCAN single point, with a search for lower electronic states, in our DFT code (96 atoms): 372 s on 16 vCPUs (AMD EPYC).", "PBEsol single point, with a search for lower electronic states, in our DFT code (96 atoms): 232 s on 16 vCPUs (AMD EPYC).", "RPBE single point, with a search for lower electronic states, in our DFT code (96 atoms): 174 s on 16 vCPUs (AMD EPYC).", "r²SCAN vibrations in our DFT code, 5 runs (95 to 96 atoms): 31 to 1,011 s each on one H200.", "search for forms and paths on a learned potential (95 atoms): 826 s on 16 vCPUs (AMD EPYC).", "r²SCAN single points on proposed structures in our DFT code, 2 runs (95 atoms): 70 to 436 s each on 16 vCPUs (AMD EPYC).", "r²SCAN relaxation in our DFT code, 2 runs (95 atoms): 14 to 17 s each on one H200.", "r²SCAN climbing-image elastic band in our DFT code, 3 runs (95 atoms): 29 to 39 s each on one H200.", "r²SCAN single point, with a search for lower electronic states, in our DFT code, 5 runs (95 atoms): 20 to 34 s each on one H200.", "PBEsol single point, with a search for lower electronic states, in our DFT code, 5 runs (95 atoms): 12 to 23 s each on one H200.", "RPBE single point, with a search for lower electronic states, in our DFT code, 5 runs (95 atoms): 15 to 26 s each on one H200."]}